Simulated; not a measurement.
{"formula": "Ba3AcIr2O9", "space_group": "P6_3/mmc", "property": "orbital make-up of the electronic states", "method": {"name": "r²SCAN, with Löwdin's projections of the states", "program": "our DFT code", "known_error": "In our tests on 61 crystals, our DFT code and VASP agreed within 0.05 eV on a centre and 1 point on a share nine times in ten, but another choice of orbitals often changes a share by 10 to 60% of itself, and typically moves a centre by 0.1 eV, or by 0.3 for an early metal's d and 0.7 for a metal's p."}, "notes": ["Our DFT code projects the states on free atoms' orbitals, made orthogonal by Löwdin's method, and our own script averages over energy, so counts and shares are approximate.", "A shell's centre is the mean energy of the middle 80% of its filled states, over all its element's atoms, and its marks are the means around their 10% and 90% points. Its count includes its share of the bonds, so a formally empty shell has one too.", "What a shell has below the lowest energy that is counted, as in the 2s bands of N, O and F, is left out, so its count can be short.", "Energies are from the Fermi level, and states are counted down to −12 eV, or −17 for Ba 5p. A shell may have gaps between its marks, so its centre is a mean and needn't be a level. Weight in a distant band can pull a mark far out, and the centre too.", "Densities of states are of both spins, and are converged to about 5%, except beside narrow peaks and in dips. Those at the Fermi level are averaged over about 0.1 eV, so beside a steep edge they take in its tail.", "The rest of the states lies in shells that aren't named, such as most elements' outer s, or in no orbital, as between the atoms. Most metals' empty p shells aren't projected on, so their neighbours' counts and shares take in part of that weight.", "The empty d shell of Ba is projected on for the shares, and not for the counts.", "The d shells of Ba and Ac are wide enough to take in part of the neighbours' states, so their weight in the filled states and at the Fermi level can be too high.", "The f shell of Ac is empty in the free atom, so its count is mixed in from other states, and its weight in the filled states and at the Fermi level depends much on the projection.", "These states are calculated without spin–orbit coupling, which would split Ba 5p and Ir 5d.", "The remaining notes are on the crystal's structure and ground state.", "Without a U, r²SCAN can turn an insulating oxide or halide with moments into a metal.", "r²SCAN can give a metal moments that are too large, or that the real one lacks, and can choose the wrong order."], "caution": "The crystal's structure or ground state is in some doubt; see the notes after the results.", "values": {"filled_shells": {"Ba 5p": {"electrons_per_atom": 5.9, "centre_eV": -12.4, "lower_mark_eV": -12.6, "upper_mark_eV": -11.7}, "Ac 6d": {"electrons_per_atom": 1.3, "centre_eV": -3.4, "lower_mark_eV": -6.2, "upper_mark_eV": -0.8}, "Ac 5f": {"electrons_per_atom": 0.6, "centre_eV": -2.79, "lower_mark_eV": -5.2, "upper_mark_eV": -0.5}, "Ir 5d": {"electrons_per_atom": 6.5, "centre_eV": -4.18, "lower_mark_eV": -6.8, "upper_mark_eV": -0.2}, "O 2p": {"electrons_per_atom": 4.9, "centre_eV": -3.42, "lower_mark_eV": -6.1, "upper_mark_eV": -1.4}}, "states_at_the_fermi_level_per_eV_per_atom": 0.34, "mean_states_per_eV_per_atom_in_ranges_from_the_fermi_level": {"−1.5 to 0 eV": 0.39, "−0.3 to 0 eV": 0.7, "0 to 0.3 eV": 0.23, "0 to 1.5 eV": 0.13}, "shares_at_the_fermi_level_percent": {"Ir 5d": 51, "O 2p": 43, "Ba 5d": 3, "Ac 5f": 1, "Ac 6d": 1, "the rest": 2}, "states_at_the_fermi_level_per_eV_per_atom_of_its_element": {"Ba 5d": 0.045, "Ac 6d": 0.027, "Ac 5f": 0.055, "Ir 5d": 1.27, "O 2p": 0.24}}, "structure": {"cell": {"a": 5.951, "c": 15.624}, "sites": [["Ba", "2b", 0, 0, 0.25], ["Ba", "4f", "1/3", "2/3", 0.1164], ["Ac", "2a", 0, 0, 0], ["Ir", "4f", "1/3", "2/3", 0.6706], ["O", "6h", 0.5071, 0.0142, 0.25], ["O", "12k", 0.1784, 0.3568, 0.6003]], "relaxed_in": "r²SCAN", "starting_structure": "a guess, made by putting other elements into another crystal's structure, and relaxing or resizing it with learned potentials"}, "ground_state": {"method": "r²SCAN", "program": "our DFT code", "energy_above_hull_meV_per_atom": 0, "magnetic_order": "ferromagnetic", "kind_of_order_is_decided_in_this_method": false}, "notes_on_the_results": {"notes": ["Within 1.5 eV of the Fermi level the density of states, per eV and atom and averaged over about 0.1 eV, is highest (0.80) at −0.15 eV. It stays above half of that from −0.58 to −0.03 eV. Within 1.5 eV of the Fermi level it is lowest (0.000) at the upper end of that range.", "The remaining notes are on the crystal's structure and ground state.", "The magnetic order is undecided, since the lowest states are too close to rank with confidence.", "The Ir ions lie on a symmetry axis and, by a rough count from the net moment, may have their d level partly filled. Uniform strains that split it led to no clearly lower state, but no run started from a Jahn–Teller distortion that alternates from ion to ion. So r²SCAN could have missed a gap that needs such a distortion, or an order of the orbitals or charges.", "Spin–orbit coupling takes the ground state's density of states at the Fermi level from 0.34 to 0.45 per eV per atom."]}, "run_times": {"this_property": ["Our DFT code, r²SCAN single point with density of states, 2 runs (30 atoms, 147 k-points, 845-point k-mesh for the density of states, spin-polarised): 2.8 to 4.1 min each on 16 vCPUs (Intel Xeon).", "Of these, the runs added for the analysis of the shells (methods run: r²SCAN) used 65 vCPU-minutes.", "Of these, the runs added for the analysis of the Fermi level (methods run: r²SCAN) used 44 vCPU-minutes.", "A calculation may also rest on runs that weren't added for it."]}}